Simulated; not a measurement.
{"formula": "Bi2(CO3)3", "space_group": "I2_13", "property": "Raman spectrum", "method": {"name": "harmonic modes at Γ, from force constants, Born charges and Raman tensors by perturbation theory in r²SCAN, with Placzek's formula for a powder's areas at 532 nm and 300 K, off resonance", "program": "The DFT code, with our own scripts for the modes, their symmetries and their areas", "known_error": "In our tests on 40 insulators, half of 110 measured Raman lines were met within 1.4%, and nine in ten within 7%; the line of largest area was the one that is measured strongest in 8 of 10 crystals (whose spectra we took from memory), and no efficiency was set against a measured one."}, "notes": ["Strongest means of largest area. Widths aren't calculated, and a narrow line may stand taller.", "Only a few kinds of bond are examined in naming a mode's motion, so it may also stretch others.", "The vibrations are calculated without spin–orbit coupling, which can shift them with such heavy atoms.", "Stability away from Γ wasn't calculated.", "The remaining notes are on the crystal's structure and ground state.", "With spin–orbit coupling a gap in r²SCAN is usually too narrow, so it needn't be nearer the real one than the gap without."], "caution": "Some of these results are doubtful; see the notes after them.", "structure": {"cell": {"a": 9.42}, "sites": [["Bi", "8a", 0.0311, 0.0311, 0.0311], ["C", "12b", 0.3332, 0, 0.25], ["O", "12b", 0.4684, 0, 0.25], ["O", "24c", 0.0006, 0.1307, 0.2668]], "relaxed_in": "r²SCAN", "starting_structure": "a guess, made by putting other elements into another crystal's structure, and relaxing or resizing it with learned potentials"}, "values": {"lines_allowed_by_symmetry": 33, "strongest_line_cm-1": 69, "strongest_line_percent_of_area": 36, "strongest_line_efficiency_1e-9_per_cm_per_sr": 290, "total_efficiency_1e-9_per_cm_per_sr": 790, "lines": [{"frequency_cm-1": 43, "symmetry": "T", "area_percent_of_strongest": null, "kinetic_energy_and_motion": "O 48%, Bi 46%; stretches Bi–O"}, {"frequency_cm-1": 49, "symmetry": "T", "area_percent_of_strongest": null, "kinetic_energy_and_motion": "Bi 58%, O 37%"}, {"frequency_cm-1": 62, "symmetry": "T", "area_percent_of_strongest": 6, "kinetic_energy_and_motion": "O 79%; shifts CO₃ groups"}, {"frequency_cm-1": 69, "symmetry": "A", "area_percent_of_strongest": 100, "kinetic_energy_and_motion": "Bi 88%"}, {"frequency_cm-1": 104, "symmetry": "T", "area_percent_of_strongest": "<1", "kinetic_energy_and_motion": "O 54%, Bi 42%"}, {"frequency_cm-1": 114, "symmetry": "T", "area_percent_of_strongest": "<1", "kinetic_energy_and_motion": "O 70%, Bi 21%"}, {"frequency_cm-1": 115, "symmetry": "E", "area_percent_of_strongest": 30, "kinetic_energy_and_motion": "Bi 77%, O 23%"}, {"frequency_cm-1": 138, "symmetry": "A", "area_percent_of_strongest": "<1", "kinetic_energy_and_motion": "O 83%; turns CO₃ groups"}, {"frequency_cm-1": 140, "symmetry": "T", "area_percent_of_strongest": "<1", "kinetic_energy_and_motion": "O 56%, Bi 40%"}, {"frequency_cm-1": 162, "symmetry": "T", "area_percent_of_strongest": 6, "kinetic_energy_and_motion": "O 92%; turns CO₃ groups"}, {"frequency_cm-1": 173, "symmetry": "E", "area_percent_of_strongest": 10, "kinetic_energy_and_motion": "O 78%"}, {"frequency_cm-1": 173, "symmetry": "T", "area_percent_of_strongest": 8, "kinetic_energy_and_motion": "O 88%; turns CO₃ groups"}, {"frequency_cm-1": 189, "symmetry": "A", "area_percent_of_strongest": 24, "kinetic_energy_and_motion": "O 83%, C 17%; shifts CO₃ groups"}, {"frequency_cm-1": 205, "symmetry": "T", "area_percent_of_strongest": "<1", "kinetic_energy_and_motion": "O 82%, C 17%; shifts CO₃ groups"}, {"frequency_cm-1": 220, "symmetry": "T", "area_percent_of_strongest": 4, "kinetic_energy_and_motion": "O 92%; stretches Bi–O"}, {"frequency_cm-1": 223, "symmetry": "E", "area_percent_of_strongest": 7, "kinetic_energy_and_motion": "O 77%"}, {"frequency_cm-1": 276, "symmetry": "T", "area_percent_of_strongest": 2, "kinetic_energy_and_motion": "O 94%; turns CO₃ groups"}, {"frequency_cm-1": 324, "symmetry": "T", "area_percent_of_strongest": "<1", "kinetic_energy_and_motion": "O 88%; shifts CO₃ groups"}, {"frequency_cm-1": 699, "symmetry": "T", "area_percent_of_strongest": "<1", "kinetic_energy_and_motion": "O 94%; bends CO₃ groups"}, {"frequency_cm-1": 706, "symmetry": "E", "area_percent_of_strongest": 1, "kinetic_energy_and_motion": "O 94%; bends CO₃ groups"}, {"frequency_cm-1": 714, "symmetry": "A", "area_percent_of_strongest": 1, "kinetic_energy_and_motion": "O 94%; bends CO₃ groups"}, {"frequency_cm-1": 743, "symmetry": "T", "area_percent_of_strongest": "<1", "kinetic_energy_and_motion": "O 90%; bends CO₃ groups"}, {"frequency_cm-1": 760, "symmetry": "T", "area_percent_of_strongest": 2, "kinetic_energy_and_motion": "O 90%; bends CO₃ groups"}, {"frequency_cm-1": 813, "symmetry": "T", "area_percent_of_strongest": "<1", "kinetic_energy_and_motion": "C 79%, O 21%; bends CO₃ groups"}, {"frequency_cm-1": 820, "symmetry": "T", "area_percent_of_strongest": "<1", "kinetic_energy_and_motion": "C 79%, O 21%; bends CO₃ groups"}, {"frequency_cm-1": 1098, "symmetry": "T", "area_percent_of_strongest": "<1", "kinetic_energy_and_motion": "O 100%; stretches C–O symmetrically"}, {"frequency_cm-1": 1114, "symmetry": "A", "area_percent_of_strongest": 2, "kinetic_energy_and_motion": "O 100%; stretches C–O symmetrically"}, {"frequency_cm-1": 1116, "symmetry": "E", "area_percent_of_strongest": "<1", "kinetic_energy_and_motion": "O 100%; stretches C–O symmetrically"}, {"frequency_cm-1": 1421, "symmetry": "T", "area_percent_of_strongest": "<1", "kinetic_energy_and_motion": "C 76%, O 24%; stretches C–O antisymmetrically"}, {"frequency_cm-1": 1447, "symmetry": "T", "area_percent_of_strongest": "<1", "kinetic_energy_and_motion": "C 72%, O 28%; stretches C–O antisymmetrically"}, {"frequency_cm-1": 1481, "symmetry": "E", "area_percent_of_strongest": 44, "kinetic_energy_and_motion": "C 71%, O 28%; stretches C–O antisymmetrically"}, {"frequency_cm-1": 1496, "symmetry": "A", "area_percent_of_strongest": 15, "kinetic_energy_and_motion": "C 72%, O 28%; stretches C–O antisymmetrically"}, {"frequency_cm-1": 1499, "symmetry": "T", "area_percent_of_strongest": 9, "kinetic_energy_and_motion": "C 71%, O 28%; stretches C–O antisymmetrically"}], "optical_modes_by_where_symmetry_allows_them": {"Raman": "6A + 6E", "Raman and infrared": "21T"}, "mean_electronic_permittivity": 3.36}, "ground_state": {"method": "r²SCAN", "program": "dft", "energy_above_hull_meV_per_atom": 0, "magnetic_order": "none"}, "notes_on_the_results": {"notes": ["Its lines under 50 cm⁻¹ aren't counted among the strongest, in the shares or in the efficiencies. They lie close to the laser's own line, and their areas go nearly as the inverse square of an unsure frequency. As calculated, and in percent of the strongest line above 50 cm⁻¹, those areas are 154 at 43 and 57 at 49 cm⁻¹.", "In the vibration at 69 cm⁻¹, with the largest move of an atom taken as 0.1 Å, the first-order changes of length include −0.06 to +0.06 Å for Bi–O (2.43 to 2.66 Å long, and changing most at 2.66).", "For the three strongest lines above 50 cm⁻¹, the sites with at least 15% of the kinetic energy are: Bi (88%) in the A line at 69 cm⁻¹; C (71%) and O1 (20%) in the E line at 1481 cm⁻¹; Bi (77%) and O2 (23%) in the E line at 115 cm⁻¹. An element's sites are numbered in the structure's order.", "The polar mode at 43 cm⁻¹ is so soft that a small error in the forces would move it far.", "Polar modes are given at their transverse frequencies, with only the Raman area that is scattered within about 15 cm⁻¹ of those. Their longitudinal and oblique waves scatter at other frequencies, up to 1526 cm⁻¹, and are left out of the lines, the total and the shares.", "The remaining notes are on the crystal's structure and ground state.", "Without spin–orbit coupling, a wide gap in r²SCAN of an oxide of Bi is typically within about 10% of the measured edge of absorption."]}, "run_times": {"this_property": ["r²SCAN DFPT Γ-point phonons, permittivity and Born charges with their ground state (28 atoms, 3×3×3 k-mesh, further k-points of its own for the field's response): 66 s on 16 vCPUs (AMD EPYC).", "r²SCAN DFPT Raman tensors and χ⁽²⁾ with their ground state (28 atoms, 2×2×2 k-mesh, 4×4×4 k-mesh for the density and further k-points of its own for the field's response): 1.7 min on 16 vCPUs (Intel Xeon).", "Together these used 45 vCPU-minutes."]}}